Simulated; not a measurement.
{"reaction": "SiF4 + CH3CH(CH3)OH → SiF3OCH(CH3)2 + HF", "what": "Protolysis in the gas: the CH3CH(CH3)O of CH3CH(CH3)OH takes the place of F on Si, and that leaves with its H.", "about": "One reaction of two uncharged molecules in the gas. The first is a precursor for atomic layer or chemical vapour deposition, a fragment of one or the product of its earlier exchanges, and the other a co-reactant, etchant, by-product or radical that it may meet. Such reactions run where doses overlap, and are only analogues of those on a surface. The reaction was listed by rule, so the same pair may react faster in another way, and its molecules may never have been made. Each is taken as a monomer, though some, such as BH3 and many of Al's, dimerise. Formulas show which atoms are joined, and no multiple bonds.", "method": {"program": "PySCF 2.15.1, in Gaussian basis sets with density fitting. Elements beyond Kr have scalar-relativistic core potentials, and lighter ones no relativity.", "search": "The learned potential OrbMol-v2 searched each molecule's shapes, conformers and spins. It sought the path from random guesses with the bonds half made, and by drawing the free molecules together, and followed each saddle down on both sides. Isomers of one complex are taken to interconvert freely.", "structures": "The lowest few forms of each molecule and the lowest path's saddles were relaxed in ωB97X-D3(BJ), in def2-TZVP with def2-SVP on C and H. So were that path's intermediates, and the reactants' complex and the deepest one where the potential binds them by over 34 kJ/mol, in one whole spin. That functional also gave the harmonic vibrations (by finite differences), the dipoles, the Mayer bond orders and the Hirshfeld charges, whose free atoms are spherical, spin-restricted Hartree–Fock ones.", "energies": "Single points on those structures in def2-TZVPD, with no counterpoise correction. ωB97M-V is the main method, and each molecule has the spin that is lowest in it. Open shells are unrestricted, and so is a singlet saddle, pair's complex or molecule with a partly filled d shell, where ωB97X-D3(BJ) finds that lower. Those states were tested for stability only in that functional, from which the others start. The d⁰ molecules of Cr, Ru and Os were tested too, unless a doubt says otherwise, but are taken as open shells only where all four functionals prefer that by 8 kJ/mol or more, since exact exchange favours it. Other singlet molecules are restricted and untested. r²SCAN has no exact exchange, and usually puts barriers too low. Spin–orbit coupling is left out, but for the levels of free O, OH and halogen atoms, which are from separate first-order PBE0 runs in our DFT code.", "CCSD(T)": "On restricted Hartree–Fock orbitals with a frozen core, in def2-TZVPP, plus MP2's change on going to def2-QZVPP. It isn't extrapolated to a complete basis. Transition metals' outer s and p shells, and the d shells of Ga to Br and In to I, are correlated in these valence bases with no counterpoise correction, which overbinds their saddles and complexes (by up to 26 kJ/mol, or 39%, in a few tests in MP2).", "thermal_terms": "Ideal gases at 1 bar, of rigid rotors with unscaled harmonic vibrations, each in one conformer. The entropy of modes under about 100 cm⁻¹ is damped by Grimme's formula. All the methods share these terms.", "rates": "Transition-state theory from the free reactants over each saddle, with Eckart's tunnelling. That is in series with their meeting, as hard spheres 5 Å across, and with the products' parting, by detailed balance with such a meeting (or for a single product, with its falling apart at kT/h). They're forward rates, in the limit of high pressure, with any complex in a steady state. An error of 10 kJ/mol changes one eightfold at 300 °C. The shared entropies' error can be tenfold too, and isn't in the spread."}, "known_errors": ["Against measurements on small molecules, ωB97M-V missed three of our five marks. Its reaction enthalpies are off by 7 kJ/mol on average (8%) in 27 cases with no transition metal, which passed, and by 20 (24%) in 14 with one, which missed. Its 16 rates of abstraction are off threefold on average, which passed. Its 12 other rates are off twentyfold, and their changes between like cases by 106%, which missed. The worst are its only two of transition metals: Ti(NMe2)4 with NH3 is ten million times too slow, for no known reason, and Fe(CO)4 with H2, which changes spin, 20,000 times too fast. Its 20 activation energies are off by 7 kJ/mol (42%), which missed. In that order CCSD(T), which lacks that Ti case, is off by 6%, 16%, elevenfold, eightfold and 21%. Four more cases have no calculated rate. Nearly all the rates are of silanes and germanes, and none is of Mo, W, Ru, Rh or Ir, nor of an exchange between centres, a silylation, an addition to an oxo or a transfer of O.", "In 47 random cases with a rate, most of them small, a separate search from other random starts gave one over ten times higher in 1 (2%), by 300,000 times, and over ten times lower in 2.", "DFT refines only the potential's lowest saddle for a stage, unless that fails. "], "molecules": {"SiF4": {"spin": "singlet", "reacting_bonds": ["Si–F 1.57 Å, order 1.20"], "charges_e": ["Si +0.69"], "dipole_D": 0.0, "symmetry_number": 12}, "CH3CH(CH3)OH": {"spin": "singlet", "reacting_bonds": ["H–O 0.96 Å, order 0.98"], "dipole_D": 1.7, "symmetry_number": 1}, "SiF3OCH(CH3)2": {"spin": "singlet", "reacting_bonds": ["Si–O 1.60 Å, order 1.31"], "charges_e": ["Si +0.62"], "dipole_D": 3.08, "symmetry_number": 1}, "HF": {"spin": "singlet", "reacting_bonds": ["H–F 0.93 Å, order 0.97"], "dipole_D": 1.9, "symmetry_number": 1}}, "reaction_enthalpy_at_298_K_kJ_mol": {"ωB97M-V": 22.9, "PW6B95-D3(BJ)": 22.7, "PBE0-D3(BJ)": 22.9, "r²SCAN-D4": 26.7, "CCSD(T)": 26.7, "range": "4.0 kJ/mol, 16% of their mean size", "signs": "agree"}, "of_which_zero_point_kJ_mol": -5.6, "reaction_entropy_at_298_K_J_mol_K": -14.6, "ωB97M-V_reaction_free_energy_at_1_bar_kJ_mol": {"100 °C": 29.0, "200 °C": 31.2, "300 °C": 33.4, "400 °C": 35.5}, "paths": [{"whole_spin": "singlet", "tries": 160, "path": "The lowest found. A lower one may exist.", "stages": [{"saddle_between": "the reactants' complex and the products' complex, by descents on the potential, whose saddle is like this one", "imaginary_mode_cm-1": "790i", "enthalpy_over_the_free_reactants_at_298_K_kJ_mol": {"ωB97M-V": 65.1, "PW6B95-D3(BJ)": 66.4, "PBE0-D3(BJ)": 63.3, "r²SCAN-D4": 57.8, "CCSD(T)": 79.8, "range": "22.0 kJ/mol, 33% of their mean size", "signs": "agree"}, "of_which_zero_point_kJ_mol": -4.0, "entropy_at_298_K_J_mol_K": -165.0, "parting": ["Si–F 1.94 Å, order 0.59", "H–O 1.18 Å, order 0.47"], "forming": ["Si–O 1.72 Å, order 0.90", "H–F 1.18 Å, order 0.45"], "charge_on_the_first_reactants_atoms_e": -0.24, "structure_Å": "F 0.00 0.00 0.00; Si -1.26 -0.67 -0.68; F -2.26 0.58 -0.71; F -0.13 -2.20 -1.10; F -2.12 -1.65 0.22; C -3.45 -1.64 -3.07; H -4.27 -1.45 -3.78; H -3.12 -2.68 -3.20; H -3.84 -1.51 -2.05; C -2.31 -0.67 -3.35; H -2.63 0.36 -3.16; C -1.70 -0.80 -4.73; H -0.86 -0.11 -4.86; H -2.47 -0.58 -5.49; H -1.34 -1.83 -4.91; O -1.24 -0.90 -2.38; H -0.58 -1.85 -2.13"}]}], "rates": {"°C": [100, 200, 300, 400], "log10_rate_constant_cm3_per_molecule_and_s": {"ωB97M-V": [-24.1, -22.1, -20.8, -19.8], "PW6B95-D3(BJ)": [-24.2, -22.2, -20.9, -19.9], "PBE0-D3(BJ)": [-23.8, -21.9, -20.6, -19.7], "r²SCAN-D4": [-23.0, -21.3, -20.1, -19.3], "CCSD(T)": [-26.1, -23.7, -22.1, -21.0], "range": [3.1, 2.4, 2.0, 1.7]}, "ωB97M-V_log10_chance_per_collision": [-14.6, -12.7, -11.4, -10.5], "ωB97M-V_limited_at_300_°C_by": "a saddle", "ωB97M-V_tunnelling_factor_at_the_highest_saddle": [1.5, 1.3, 1.2, 1.1]}, "run_times": ["search over shapes, conformers and spins, with the learned potential OrbMol-v2, 4 runs (2 to 15 atoms): 12 to 25 s each on 4 vCPUs (AMD EPYC).", "ωB97X-D3(BJ) relaxations and vibrations, and single points in four functionals, in PySCF, 2 runs (5 to 15 atoms): 58 to 898 s each on 8 vCPUs (AMD EPYC).", "ωB97X-D3(BJ) relaxations and vibrations, and single points in four functionals, in PySCF, 2 runs (2 to 12 atoms): 10 to 201 s each on 4 vCPUs (AMD EPYC).", "search for a reaction's path, with the learned potential OrbMol-v2, 2 runs (17 atoms): 470 to 510 s each on 16 vCPUs (AMD EPYC).", "ωB97X-D3(BJ) saddle search and vibrations, and single points in four functionals, in PySCF (17 atoms): 1,076 s on 8 vCPUs (AMD EPYC).", "CCSD(T) in a triple-zeta basis, and MP2 in that and a quadruple-zeta one, in PySCF (17 atoms): 3,105 s on 32 vCPUs (AMD EPYC).", "CCSD(T) in a triple-zeta basis, and MP2 in that and a quadruple-zeta one, in PySCF, 2 runs (5 to 12 atoms): 86 to 253 s each on 8 vCPUs (AMD EPYC, Intel Xeon).", "CCSD(T) in a triple-zeta basis, and MP2 in that and a quadruple-zeta one, in PySCF (15 atoms): 2,354 s on 16 vCPUs (Intel Xeon).", "CCSD(T) in a triple-zeta basis, and MP2 in that and a quadruple-zeta one, in PySCF (2 atoms): 4 s on 4 vCPUs (AMD EPYC)."]}